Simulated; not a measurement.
{"series": "Local modes of C_O–Si_Hf(+2) across hosts", "what_changes": "the host", "about": "These values are gathered from the members' own records, and the series may have further members that aren't given here. A pair of members is compared in the methods that have both. The methods disagree on it if two put it in opposite orders, each by more than any stated margin, and it's otherwise too close to tell if one is within that margin. Signs are counted likewise. A percentage is null where the mean size is within the margin. Agreement between methods doesn't show that they're right.", "quantities": [{"quantity": "the harmonic wavenumber of the highest local vibrational mode of the defect's light atoms and their neighbours, in cm⁻¹", "methods_and_checks": ["Plane-wave PAW DFT in VASP, by finite displacements, in cells of 64 to 224 sites. Each method relaxes the defect itself, on one fixed lattice. A mode counts as local only outside the host's phonon bands, so a defect with none may still vibrate faster than one whose mode lies in a gap between them. Another method's value is for the mode that is highest in r²SCAN, though it may not be that method's own highest. It's r²SCAN's value times their ratio, which may be from a smaller cell or fewer k-points. A small v is a vacancy. For modes of heavier atoms, r²SCAN passed a check against 45 measured lines in semiconductors, with none in an oxide. It found no mode for one. Its harmonic values of the rest were 2.0% off on average and 9% at worst, and its changes between defects in one host were 8% off, with the right sign in 269 of the 270 that were over 3%. HSE06 was about 2% off, and PBEsol and RPBE 3 to 4% too low."], "members": [{"member": "Hf₀.₅Zr₀.₅O₂ in hafnia's polar orthorhombic form, with Hf and Zr in alternate (001) planes", "note": "In r²SCAN it lies 27% above the host's phonon bands. The light atom with the largest share is C (70%), which is nearest to O at 1.44 Å and O at 1.50 Å.", "r²SCAN": 997.0, "HSE06": 1025.0, "PBEsol": 992.0, "RPBE": 985.0}, {"member": "monoclinic HfO₂", "note": "In r²SCAN it lies 26% above the host's phonon bands. The light atom with the largest share is C (67%), which is nearest to O at 1.43 Å and O at 1.48 Å.", "r²SCAN": 1033.0, "HSE06": 1059.0, "PBEsol": 1022.0, "RPBE": 1020.0}, {"member": "polar orthorhombic HfO₂", "note": "In r²SCAN it lies 21% above the host's phonon bands. The light atom with the largest share is C (60%), which is nearest to O at 1.46 Å and O at 1.56 Å. Its form may be metastable in r²SCAN.", "r²SCAN": 953.0, "HSE06": 979.0, "PBEsol": 935.0, "RPBE": 936.0}], "agreement": {"margin": 10.0, "all methods": {"on_each_member's_sign": {"agree": 3, "disagree": 0}, "on_each_pair's_order": {"agree": 3, "disagree": 0}}, "HSE06 against r²SCAN": {"on_each_member's_sign": {"agree": 3, "disagree": 0}, "on_each_pair's_order": {"agree": 3, "disagree": 0}, "mean_difference": 26.7, "mean_absolute_difference_as_percent_of_the_mean_size": 2.7, "mean_absolute_difference_in_changes_between_members_as_percent_of_their_mean_size": 2.5}, "PBEsol against r²SCAN": {"on_each_member's_sign": {"agree": 3, "disagree": 0}, "on_each_pair's_order": {"agree": 3, "disagree": 0}, "mean_difference": -11.3, "mean_absolute_difference_as_percent_of_the_mean_size": 1.1, "mean_absolute_difference_in_changes_between_members_as_percent_of_their_mean_size": 16.2}, "RPBE against r²SCAN": {"on_each_member's_sign": {"agree": 3, "disagree": 0}, "on_each_pair's_order": {"agree": 3, "disagree": 0}, "mean_difference": -14.0, "mean_absolute_difference_as_percent_of_the_mean_size": 1.4, "mean_absolute_difference_in_changes_between_members_as_percent_of_their_mean_size": 6.2}}}]}